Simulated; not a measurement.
{"series": "Paramagnetic defects on a site of N in β-Si₃N₄, at the charge 0", "what_changes": "what is there (a small v is a vacancy)", "about": "These values are gathered from the members' own records, and the series may have further members that aren't given here. A pair of members is compared in the methods that have both. The methods disagree on it if two put it in opposite orders, each by more than any stated margin, and it's otherwise too close to tell if one is within that margin. Signs are counted likewise. A percentage is null where the mean size is within the margin. Agreement between methods doesn't show that they're right.", "quantities": [{"quantity": "the principal hyperfine coupling of ¹⁴N, for the shell and along the axis where it's largest in HSE06, in MHz", "methods_and_checks": ["These are calculated by DFT in VASP, in HSE06, a dielectric-dependent PBE0, r²SCAN and PBEsol, all at HSE06's static structure, with no spin–orbit coupling. Even in the hybrids, a small isotropic part can be off by tens of per cent or more for that reason, as each record's tests on radicals show. Each cell has one k-point. For the same spin density a coupling goes as 1/S. Against measured couplings, HSE06's median error in size was 7% for nuclei other than transition-metal guests' own, which passed our check, and 39% for those, which missed it: d³ and d⁵ ions were too small, and the d⁷ and d⁸ ions of Co, Ni and Cu too large."], "members": [{"member": "C_N, S = 1/2", "note": "on site 1 of N's 2 kinds (3 Si at a mean 1.73 Å in the crystal)", "HSE06": 14.3, "DD-PBE0": 14.2, "r²SCAN": 16.4, "PBEsol": 14.2}, {"member": "Ge_N, S = 1/2", "note": "on site 1 of N's 2 kinds (3 Si at a mean 1.73 Å in the crystal); never the lowest charge", "HSE06": 31.6, "DD-PBE0": 31.6, "r²SCAN": 34.4, "PBEsol": 29.8}, {"member": "Si_N, S = 1/2", "note": "on site 1 of N's 2 kinds (3 Si at a mean 1.73 Å in the crystal); never the lowest charge", "HSE06": 31.2, "DD-PBE0": 31.2, "r²SCAN": 34.1, "PBEsol": 29.5}, {"member": "v_N, S = 1/2", "note": "on site 1 of N's 2 kinds (3 Si at a mean 1.73 Å in the crystal)", "HSE06": 36.2, "DD-PBE0": 36.3, "r²SCAN": 37.8, "PBEsol": 34.2}], "agreement": {"margin": 1.0, "all methods": {"on_each_member's_sign": {"agree": 4, "disagree": 0}, "on_each_pair's_order": {"agree": 5, "disagree": 0, "too_close_to_tell": 1}}, "DD-PBE0 against HSE06": {"on_each_member's_sign": {"agree": 4, "disagree": 0}, "on_each_pair's_order": {"agree": 5, "disagree": 0, "too_close_to_tell": 1}, "mean_difference": 0.0, "mean_absolute_difference_as_percent_of_the_mean_size": 0.2, "mean_absolute_difference_in_changes_between_members_as_percent_of_their_mean_size": 0.9}, "r²SCAN against HSE06": {"on_each_member's_sign": {"agree": 4, "disagree": 0}, "on_each_pair's_order": {"agree": 5, "disagree": 0, "too_close_to_tell": 1}, "mean_difference": 2.35, "mean_absolute_difference_as_percent_of_the_mean_size": 8.3, "mean_absolute_difference_in_changes_between_members_as_percent_of_their_mean_size": 7.0}, "PBEsol against HSE06": {"on_each_member's_sign": {"agree": 4, "disagree": 0}, "on_each_pair's_order": {"agree": 5, "disagree": 0, "too_close_to_tell": 1}, "mean_difference": -1.4, "mean_absolute_difference_as_percent_of_the_mean_size": 4.9, "mean_absolute_difference_in_changes_between_members_as_percent_of_their_mean_size": 8.8}}}, {"quantity": "the principal hyperfine coupling of ²⁹Si, for the shell and along the axis where it's largest in HSE06, in MHz", "methods_and_checks": ["These are calculated by DFT in VASP, in HSE06, a dielectric-dependent PBE0, r²SCAN and PBEsol, all at HSE06's static structure, with no spin–orbit coupling. Even in the hybrids, a small isotropic part can be off by tens of per cent or more for that reason, as each record's tests on radicals show. Each cell has one k-point. For the same spin density a coupling goes as 1/S. Against measured couplings, HSE06's median error in size was 7% for nuclei other than transition-metal guests' own, which passed our check, and 39% for those, which missed it: d³ and d⁵ ions were too small, and the d⁷ and d⁸ ions of Co, Ni and Cu too large."], "members": [{"member": "C_N, S = 1/2", "note": "on site 1 of N's 2 kinds (3 Si at a mean 1.73 Å in the crystal)", "HSE06": 39.4, "DD-PBE0": 39.3, "r²SCAN": 39.9, "PBEsol": 31.5}, {"member": "Ge_N, S = 1/2", "note": "on site 1 of N's 2 kinds (3 Si at a mean 1.73 Å in the crystal); never the lowest charge", "HSE06": 36.1, "DD-PBE0": 35.7, "r²SCAN": 37.6, "PBEsol": 24.8}, {"member": "Si_N, S = 1/2", "note": "on site 1 of N's 2 kinds (3 Si at a mean 1.73 Å in the crystal); never the lowest charge", "HSE06": -240.0, "DD-PBE0": -238.0, "r²SCAN": -271.0, "PBEsol": -216.0}, {"member": "v_N, S = 1/2", "note": "on site 1 of N's 2 kinds (3 Si at a mean 1.73 Å in the crystal)", "HSE06": -895.0, "DD-PBE0": -896.0, "r²SCAN": -923.0, "PBEsol": -828.0}], "agreement": {"margin": 1.0, "all methods": {"on_each_member's_sign": {"agree": 4, "disagree": 0}, "on_each_pair's_order": {"agree": 6, "disagree": 0}}, "DD-PBE0 against HSE06": {"on_each_member's_sign": {"agree": 4, "disagree": 0}, "on_each_pair's_order": {"agree": 6, "disagree": 0}, "mean_difference": 0.125, "mean_absolute_difference_as_percent_of_the_mean_size": 0.3, "mean_absolute_difference_in_changes_between_members_as_percent_of_their_mean_size": 0.3}, "r²SCAN against HSE06": {"on_each_member's_sign": {"agree": 4, "disagree": 0}, "on_each_pair's_order": {"agree": 6, "disagree": 0}, "mean_difference": -14.2, "mean_absolute_difference_as_percent_of_the_mean_size": 5.0, "mean_absolute_difference_in_changes_between_members_as_percent_of_their_mean_size": 4.1}, "PBEsol against HSE06": {"on_each_member's_sign": {"agree": 4, "disagree": 0}, "on_each_pair's_order": {"agree": 6, "disagree": 0}, "mean_difference": 17.9, "mean_absolute_difference_as_percent_of_the_mean_size": 9.1, "mean_absolute_difference_in_changes_between_members_as_percent_of_their_mean_size": 8.7}}}]}